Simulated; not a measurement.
{"step": "cyclo[CH2CH2CH2CH2CH2CH2CHCH]* → cyclo[CH2CH2CH2CHCH2CH2CHCH]* + H*", "face": "IrAl(110)", "method": "r²SCAN+rVV10 single points in two plane-wave PAW programs, our DFT code and VASP 6.6.1 (at 600 eV, mostly on its GW or hard potentials, with real-space projectors and from a rough start in RPBE), on a saddle and the minima on its two sides, as rev-vdW-DF2 made them from a learned potential's path. They share the slab of 64 atoms, the k-mesh and the smearing. Both values are without spin, so that they can be compared. rev-vdW-DF2 found no moment at the saddle, though r²SCAN may have a lower, magnetic state. The minima needn't be the lowest states of the reactants and products, and a star marks what is adsorbed. This tests the programs, and says nothing of the functional's own error.", "bonded": {"before": "C to 1 Ir (×2)", "top": "C to 1 Ir (×3); H to 1 Ir", "after": "C to 1 Ir (×3); H to 1 Ir"}, "top_above_the_minimum_before_it_eV": {"our DFT code": 0.764, "VASP": 0.761, "difference": "0.003 eV, 0.4% of their mean size"}, "top_above_the_minimum_after_it_eV": {"our DFT code": 0.328, "VASP": 0.328, "difference": "0.000 eV, 0.0% of their mean size"}, "run_times": ["r²SCAN+rVV10 single point on a slab in our DFT code, with a search for lower electronic states, 3 runs (86 atoms): 88 to 120 s each on 16 vCPUs (AMD EPYC)."]}